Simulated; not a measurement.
{"reaction": "Ru(chd)(CO)3 + OH → Ru(cyclo[CH2CHCHCHCHCH])(CO)3 + H2O", "what": "Abstraction in the gas: OH takes H from C.", "abbreviations": {"chd": "1,3-cyclohexadiene, C6H8"}, "about": "One reaction of two uncharged molecules in the gas. The first is a precursor for atomic layer or chemical vapour deposition, a fragment of one or the product of its earlier exchanges, and the other a co-reactant, etchant, by-product or radical that it may meet. Such reactions run where doses overlap, and are only analogues of those on a surface. The reaction was listed by rule, so the same pair may react faster in another way, and its molecules may never have been made. Each is taken as a monomer, though some, such as BH3 and many of Al's, dimerise. Formulas show which atoms are joined, and no multiple bonds.", "method": {"program": "PySCF 2.15.1, in Gaussian basis sets with density fitting. Elements beyond Kr have scalar-relativistic core potentials, and lighter ones no relativity.", "search": "The learned potential OrbMol-v2 searched each molecule's shapes, conformers and spins. It sought the path from random guesses with the bonds half made, and by drawing the free molecules together, and followed each saddle down on both sides. Isomers of one complex are taken to interconvert freely.", "structures": "The lowest few forms of each molecule and the lowest path's saddles were relaxed in ωB97X-D3(BJ), in def2-TZVP with def2-SVP on C and H. So were that path's intermediates, and the reactants' complex and the deepest one where the potential binds them by over 34 kJ/mol, in one whole spin. That functional also gave the harmonic vibrations (by finite differences), the dipoles, the Mayer bond orders and the Hirshfeld charges, whose free atoms are spherical, spin-restricted Hartree–Fock ones. A structure that is marked as repeated is ωB97X-V's instead, as are its vibrations.", "energies": "Single points on those structures in def2-TZVPD, with no counterpoise correction. ωB97M-V is the main method, and each molecule has the spin that is lowest in it. Open shells are unrestricted, and so is a singlet saddle, pair's complex or molecule with a partly filled d shell, where ωB97X-D3(BJ) finds that lower. Those states were tested for stability only in that functional, from which the others start. The d⁰ molecules of Cr, Ru and Os were tested too, unless a doubt says otherwise, but are taken as open shells only where all four functionals prefer that by 8 kJ/mol or more, since exact exchange favours it. Other singlet molecules are restricted and untested. r²SCAN has no exact exchange, and usually puts barriers too low. Spin–orbit coupling is left out, but for the levels of free O, OH and halogen atoms, which are from separate first-order PBE0 runs in our DFT code.", "thermal_terms": "Ideal gases at 1 bar, of rigid rotors with unscaled harmonic vibrations, each in one conformer. The entropy of modes under about 100 cm⁻¹ is damped by Grimme's formula. All the methods share these terms.", "rates": "Transition-state theory from the free reactants over each saddle, with Eckart's tunnelling. That is in series with their meeting, as hard spheres 5 Å across, and with the products' parting, by detailed balance with such a meeting (or for a single product, with its falling apart at kT/h). They're forward rates, in the limit of high pressure, with any complex in a steady state. An error of 10 kJ/mol changes one eightfold at 300 °C. The shared entropies' error can be tenfold too, and isn't in the spread."}, "known_errors": ["Against measurements on small molecules, ωB97M-V missed three of our five marks. Its reaction enthalpies are off by 7 kJ/mol on average (8%) in 27 cases with no transition metal, which passed, and by 20 (24%) in 14 with one, which missed. Its 16 rates of abstraction are off threefold on average, which passed. Its 12 other rates are off twentyfold, and their changes between like cases by 106%, which missed. The worst are its only two of transition metals: Ti(NMe2)4 with NH3 is ten million times too slow, for no known reason, and Fe(CO)4 with H2, which changes spin, 20,000 times too fast. Its 20 activation energies are off by 7 kJ/mol (42%), which missed. In that order CCSD(T), which lacks that Ti case, is off by 6%, 16%, elevenfold, eightfold and 21%. Four more cases have no calculated rate. Nearly all the rates are of silanes and germanes, and none is of Mo, W, Ru, Rh or Ir, nor of an exchange between centres, a silylation, an addition to an oxo or a transfer of O.", "In 47 random cases with a rate, most of them small, a separate search from other random starts gave one over ten times higher in 1 (2%), by 300,000 times, and over ten times lower in 2.", "DFT refines only the potential's lowest saddle for a stage, unless that fails. "], "molecules": {"Ru(chd)(CO)3": {"spin": "singlet", "reacting_bonds": ["C–H 1.10 Å, order 0.94"], "charges_e": ["Ru +0.28", "C -0.08"], "dipole_D": 2.26, "symmetry_number": 1}, "OH": {"spin": "doublet", "dipole_D": 1.75, "symmetry_number": 1}, "Ru(cyclo[CH2CHCHCHCHCH])(CO)3": {"spin": "doublet", "charges_e": ["Ru +0.27"], "dipole_D": 2.91, "symmetry_number": 1}, "H2O": {"spin": "singlet", "reacting_bonds": ["O–H 0.96 Å, order 1.00"], "dipole_D": 2.05, "symmetry_number": 2}}, "reaction_enthalpy_at_298_K_kJ_mol": {"ωB97M-V": -124.6, "PW6B95-D3(BJ)": -131.5, "PBE0-D3(BJ)": -125.3, "r²SCAN-D4": -133.2, "range": "8.6 kJ/mol, 7% of their mean size", "signs": "agree"}, "of_which_zero_point_kJ_mol": -3.8, "reaction_entropy_at_298_K_J_mol_K": 26.8, "ωB97M-V_reaction_free_energy_at_1_bar_kJ_mol": {"100 °C": -134.5, "200 °C": -137.2, "300 °C": -139.8, "400 °C": -142.5}, "paths": [{"whole_spin": "doublet", "tries": 208, "path": "The lowest found. A lower one may exist.", "stages": [{"saddle_between": "the reactants' complex and the products' complex, by descents on the potential, whose saddle is like this one", "imaginary_mode_cm-1": "366i", "enthalpy_over_the_free_reactants_at_298_K_kJ_mol": {"ωB97M-V": -7.6, "PW6B95-D3(BJ)": -17.7, "PBE0-D3(BJ)": -21.7, "r²SCAN-D4": -34.0, "range": "26.4 kJ/mol, 130% of their mean size", "signs": "agree"}, "of_which_zero_point_kJ_mol": -3.1, "entropy_at_298_K_J_mol_K": -129.8, "parting": ["C–H 1.17 Å, order 0.76"], "forming": ["O–H 1.46 Å, order 0.28"], "charge_on_the_first_reactants_atoms_e": 0.1, "spin_on_them": 0.29, "structure_Å": "Ru 0.00 0.00 0.00; C -0.13 -0.38 2.13; H 0.65 -0.05 2.82; C -1.18 0.49 1.75; H -1.25 1.52 2.13; C -2.06 -0.03 0.72; H -2.79 0.67 0.31; C -2.55 -1.46 0.87; H -3.42 -1.51 1.55; H -3.03 -1.79 -0.14; C -1.42 -2.41 1.27; H -1.29 -3.20 0.51; H -1.67 -2.93 2.21; C -0.12 -1.64 1.43; H 0.77 -2.26 1.60; C -0.17 1.73 -0.84; O -0.32 2.75 -1.32; C 1.93 0.03 -0.06; O 3.07 0.01 -0.07; C -0.31 -1.09 -1.53; O -0.56 -1.80 -2.40; O -3.65 -2.20 -1.39; H -2.83 -2.27 -1.91"}]}], "rates": {"°C": [100, 200, 300, 400], "log10_rate_constant_cm3_per_molecule_and_s": {"ωB97M-V": [-12.2, -12.3, -12.3, -12.3], "PW6B95-D3(BJ)": [-10.8, -11.2, -11.4, -11.5], "PBE0-D3(BJ)": [-10.3, -10.7, -11.0, -11.2], "r²SCAN-D4": [-9.3, -9.6, -10.0, -10.3], "range": [2.9, 2.7, 2.3, 2.0]}, "ωB97M-V_log10_chance_per_collision": [-2.9, -3.1, -3.1, -3.2], "ωB97M-V_limited_at_300_°C_by": "a saddle", "ωB97M-V_tunnelling_factor_at_the_highest_saddle": [1.0, 1.0, 1.0, 1.0]}, "doubts": ["Some of these results are doubtful; see the notes after them."], "notes_on_the_results": {"doubts": ["Its highest saddle lies below the free reactants in electronic energy, where transition-state theory overstates the rate. No barrier was sought on the way into the complex before it."]}, "run_times": ["search over shapes, conformers and spins, with the learned potential OrbMol-v2, 4 runs (2 to 21 atoms): 9 to 137 s each on 4 vCPUs (AMD EPYC, Intel Xeon).", "ωB97X-D3(BJ) relaxations and vibrations, and single points in four functionals, in PySCF, 2 runs (20 to 21 atoms): 2,688 to 5,405 s each on 16 vCPUs (AMD EPYC).", "ωB97X-D3(BJ) relaxations and vibrations, and single points in four functionals, in PySCF, 2 runs (2 to 3 atoms): 7 to 18 s each on 4 vCPUs (AMD EPYC).", "search for a reaction's path, with the learned potential OrbMol-v2, 2 runs (23 atoms): 900 to 1,222 s each on 16 vCPUs (AMD EPYC).", "ωB97X-D3(BJ) saddle search and vibrations, and single points in four functionals, in PySCF (23 atoms): 3,209 s on 16 vCPUs (AMD EPYC).", "ωB97X-D3(BJ) relaxation of a complex, its vibrations, and single points in four functionals, in PySCF (23 atoms): 4,131 s on 16 vCPUs (Intel Xeon).", "ωB97X-V relaxation of a complex, its vibrations, and single points in four functionals, in PySCF (23 atoms): 4,818 s on 32 vCPUs (AMD EPYC)."]}